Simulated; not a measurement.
{"property": "how strain changes a point defect's energies", "host": "4H-SiC", "formula": "SiC", "defect": "As on a site of Si paired with Ti on a site of Si", "symbol": "As_Si–Ti_Si", "method": "Plane-wave PAW DFT, in a supercell of 400 sites with one k-point at Γ, Gaussian smearing of 0.01 eV and no symmetry, at 0 K and without vibrations, dispersion or spin–orbit coupling. Each charge starts from its own lowest site, structure and spin, which a search of many sites, rebonded shapes and random moves had found in r²SCAN and HSE06, without strain and with an older build. HSE06 relaxed the atoms to 0.005 eV/Å without strain, and to 0.01 at each strain of the series. DD-r²SCAN and r²SCAN each moved the atoms again, without strain. Each method has its own lattice and elastic constants, and its cutoff's middle is 390 eV in HSE06, 450 eV in DD-r²SCAN and 450 eV in r²SCAN. DD-r²SCAN is a dielectric-dependent global hybrid on r²SCAN, whose 15.1% of exact exchange is the inverse of r²SCAN's optical permittivity. G₀W₀ gives only the slope of the host's gap, on r²SCAN's orbitals and lattice and among 6×6×2 k-points. Each relaxed cell was searched for lower electronic states, with an open shell's net spin held. A strained one starts from the unstrained structure and magnetic order, so another form may come lower under strain. Dipoles come from the stress less the perfect supercell's, averaged over the defect's own symmetry. Charged formation energies have Kumagai and Oba's correction, with r²SCAN's static permittivity and its slope in the strain. Their dipoles take the band edge's own slope, in place of the program's estimated offset.", "known_error": "Against measurements, and as a share of their mean size, HSE06 missed the volumes of 12 dopants in Si, Ge, GaAs and diamond by 20% on average, the pressure shifts of 16 levels in Si, Ge, GaAs and InP by 19%, and the traceless dipoles of 6 defects in Si and diamond by 26%, with every clear sign right. Most of those levels' shifts are largely the band's own. No other host was checked, and so no oxide or nitride.", "definitions": "Strain and stress are positive in tension. The conventional cell's a lies along x and its b in the plane of x and y, and tensors are listed as xx, yy, zz, yz, xz and xy. The elastic dipole is minus the formation energy's slope in the strain, with the atoms' chemical potentials fixed. The relaxation volume is that energy's slope in the pressure, where 1 Å³ is 6.24 meV/GPa. It's the crystal's change of volume at a fixed number of sites. An atom's listed neighbours are only its nearest, and may leave out bonds that are over about a tenth longer. A charged defect's values depend on where its electrons go, and have the Fermi level tied to the valence band's top unless they name the conduction band. Where a strain splits either edge, dipoles and slopes take its mean, while the series takes the highest valence state and the lowest conduction one. Under biaxial strain the crystal is a film on the named plane with a free face, and under uniaxial stress a bar along the named direction with free sides, both by linear elasticity. Slopes are for the printed orientation under each equivalent plane or direction. The series takes at each sign the one that lowers the energy most, as if the defect could turn. Each charge is oriented and turned by itself, so the difference of two charges' printed slopes needn't be a level's. The values hold only for the printed form and its copies under the host's symmetry. Any form on an unlike site or along an unlike bond (basal instead of along c, or the reverse) wasn't strained, though it can lie close in energy and have slopes of the other sign.", "notes": ["At the charge +1: In the search this pair lay above its separated parts at every Fermi level, so it isn't bound, and would last only while they can't move."], "host_crystal": {"space_group": "P6_3mc", "a_b_c_Å": {"HSE06": [3.073, 3.073, 10.056], "DD-r²SCAN": [3.069, 3.069, 10.048], "r²SCAN": [3.078, 3.078, 10.077]}, "volume_per_atom_Å3": {"HSE06": 10.28, "DD-r²SCAN": 10.25, "r²SCAN": 10.33}, "bulk_modulus_GPa": {"HSE06": 233, "DD-r²SCAN": 235, "r²SCAN": 227}, "elastic_constants_in_HSE06_GPa": {"C11": 528, "C12": 115, "C13": 58, "C33": 577, "C44": 171, "C66": 207}, "band_gap_eV": {"HSE06": 3.15, "DD-r²SCAN": 3.51, "r²SCAN": 2.61}, "gap_under_pressure_meV_per_GPa": {"HSE06": 2.4, "DD-r²SCAN": 3.0, "r²SCAN": 2.2, "G₀W₀": 4.4}, "dipole_to_add_per_unit_charge_for_the_conduction_band_in_HSE06_eV": [-2.6, -2.6, 6.7, 0.0, 0.0, 0.0]}, "states": [{"charge": 1, "net_spin_μB": 0, "structure_in_HSE06": {"point_group_within_0.1_Å": "m", "in_words": "One Ti has 4 C at 1.98 to 2.05 Å, and lies on a site of Si, which in the perfect crystal has 4 neighbours at a mean 1.88 Å. One As has 4 C at 1.90 to 1.93 Å, and lies on a site of Si, which in the perfect crystal has 4 neighbours at a mean 1.89 Å.", "nearest_atoms_Å": ["Ti -0.78 -0.45 -1.32", "As 0.78 0.45 1.32", "C -0.79 -0.46 0.74", "C 2.34 -0.46 0.67", "C 0.77 2.26 0.67", "C 0.78 0.45 3.25", "C -2.42 -1.40 -1.87", "C 0.88 -1.39 -1.87", "C -0.77 1.46 -1.87"]}, "Bader_charges_and_volumes_in_HSE06": "Ti +1.89 e and 8.3 Å³; As +1.46 e and 11.0 Å³; the perfect host's C -2.87 e and 16.3 Å³; the perfect host's Si +2.87 e and 4.3 Å³", "elastic_dipole_eV": {"HSE06": [13.0, 13.1, 4.7, 0.1, 0.2, -0.1], "DD-r²SCAN": [13.3, 13.4, 4.7, 0.1, 0.2, -0.1], "r²SCAN": [13.3, 13.4, 4.8, 0.1, 0.2, -0.1]}, "relaxation_volume_Å3": {"HSE06": 7.0, "DD-r²SCAN": 7.1, "r²SCAN": 7.4}, "relaxation_volume_with_the_Fermi_level_at_the_conduction_band_Å3": {"HSE06": 7.4, "DD-r²SCAN": 7.6, "r²SCAN": 7.8}, "slopes_of_the_formation_energy": {"meV_per_%_of_biaxial_strain": {"(0 0 1)": {"HSE06": -251, "DD-r²SCAN": -258, "r²SCAN": -259}}, "meV_per_%_of_strain_under_uniaxial_stress": {"[1 0 0], [1 1 0]": {"HSE06": -99, "DD-r²SCAN": -103, "r²SCAN": -103}, "[0 1 0]": {"HSE06": -100, "DD-r²SCAN": -104, "r²SCAN": -105}}}}, {"charge": 0, "net_spin_μB": 1, "structure_in_HSE06": {"point_group_within_0.04_Å": "m", "in_words": "One Ti has 4 C at 2.02 to 2.13 Å, and lies 0.19 Å from a site of Si, which in the perfect crystal has 4 neighbours at a mean 1.88 Å. One As has 4 C at 1.88 to 1.94 Å, and lies on a site of Si, which in the perfect crystal has 4 neighbours at a mean 1.89 Å. The largest moments, in μB, are 0.74 on Ti.", "nearest_atoms_Å": ["Ti -0.75 -0.43 -1.35", "As 0.75 0.43 1.35", "C -0.80 -0.46 0.77", "C 2.32 -0.47 0.71", "C 0.76 2.25 0.71", "C 0.77 0.44 3.29", "C 0.92 -1.45 -1.85", "C -0.80 1.52 -1.85", "C -2.48 -1.43 -1.86"]}, "Bader_charges_and_volumes_in_HSE06": "Ti +1.70 e and 9.0 Å³; As +1.45 e and 11.0 Å³", "elastic_dipole_eV": {"HSE06": [14.4, 15.7, 9.3, 0.6, 1.1, -1.2], "DD-r²SCAN": [14.7, 16.1, 9.4, 0.6, 1.1, -1.2], "r²SCAN": [14.0, 15.3, 9.4, 0.7, 1.2, -1.1]}, "relaxation_volume_Å3": {"HSE06": 9.0, "DD-r²SCAN": 9.1, "r²SCAN": 9.1}, "slopes_of_the_formation_energy": {"meV_per_%_of_biaxial_strain": {"(0 0 1)": {"HSE06": -282, "DD-r²SCAN": -291, "r²SCAN": -276}}, "meV_per_%_of_strain_under_uniaxial_stress": {"[1 0 0], [1 1 0]": {"HSE06": -104, "DD-r²SCAN": -108, "r²SCAN": -103}, "[0 1 0]": {"HSE06": -128, "DD-r²SCAN": -132, "r²SCAN": -126}}}}], "levels": [{"transition": "(+1/0)", "above_the_valence_band_eV": {"HSE06": 2.48, "DD-r²SCAN": 2.63, "r²SCAN": 2.19}, "growth_of_its_distance_from_the_valence_band_meV_per_GPa": {"HSE06": 12, "DD-r²SCAN": 12, "r²SCAN": 10}, "growth_of_its_distance_from_the_conduction_band_meV_per_GPa": {"HSE06": -10, "DD-r²SCAN": -9, "r²SCAN": -8}}], "agreement_of_the_methods": "Each of the defect's volumes and slopes has 3 methods. Of the 11 that aren't close to zero, they agree on every sign, and their range is a median 5% of the largest size. They agree on the order of the charges' volumes.", "series_in_HSE06": {"hydrostatic_pressure": {"volume_change_%": [-1.5, 0.0, 1.5], "pressure_GPa": [3.6, 0.0, -3.38], "band_gap_eV": [3.154, 3.146, 3.137], "charge_+1": {"change_in_formation_energy_meV": [156, 0, -151], "the_same_at_the_conduction_band_meV": [164, 0, -160], "mean_distance_from_Ti_to_its_4_nearest_C_Å": [1.991, 2.0, 2.009], "mean_distance_from_As_to_its_4_nearest_C_Å": [1.908, 1.917, 1.927]}, "charge_0": {"change_in_formation_energy_meV": [198, 0, -194], "mean_distance_from_Ti_to_its_4_nearest_C_Å": [2.046, 2.056, 2.066], "mean_distance_from_As_to_its_4_nearest_C_Å": [1.909, 1.919, 1.928]}, "(+1/0)_above_the_valence_band_eV": [2.522, 2.479, 2.436]}, "biaxial_strain_on_(0 0 1)": {"strain_%": [-2.0, -1.0, 0.0, 1.0, 2.0], "stress_GPa": [-13.71, -6.58, 0.0, 6.06, 11.62], "volume_change_per_unit_strain": 1.8, "band_gap_eV": [2.986, 3.073, 3.146, 3.145, 3.042], "rise_of_the_valence_top_beyond_its_mean_slope_meV": [14, 3, 0, 62, 158], "charge_+1": {"change_in_formation_energy_meV": [506, 253, 0, -192, -354], "the_same_at_the_conduction_band_meV": [346, 180, 0, -193, -458], "mean_distance_from_Ti_to_its_4_nearest_C_Å": [1.976, 1.987, 2.0, 2.012, 2.025], "mean_distance_from_As_to_its_4_nearest_C_Å": [1.892, 1.905, 1.917, 1.93, 1.943]}, "charge_0": {"change_in_formation_energy_meV": [552, 280, 0, -284, -569], "mean_distance_from_Ti_to_its_4_nearest_C_Å": [2.025, 2.04, 2.056, 2.071, 2.087], "mean_distance_from_As_to_its_4_nearest_C_Å": [1.895, 1.907, 1.919, 1.931, 1.944]}, "(+1/0)_above_the_valence_band_eV": [2.526, 2.506, 2.479, 2.388, 2.264]}, "uniaxial_stress_along_[1 0 0]_unless_another_is_named": {"strain_%": [-1.0, 0.0, 1.0], "stress_GPa": [-5.12, 0.0, 4.87], "volume_change_per_unit_strain": 0.71, "band_gap_eV": [3.04, 3.146, 3.068], "rise_of_the_valence_top_beyond_its_mean_slope_meV": [55, 0, 50], "charge_+1": {"direction": ["[1 0 0]", null, "[0 1 0]"], "change_in_formation_energy_meV": [151, 0, -54], "the_same_at_the_conduction_band_meV": [45, 0, -132], "mean_distance_from_Ti_to_its_4_nearest_C_Å": [1.995, 2.0, 2.005], "mean_distance_from_As_to_its_4_nearest_C_Å": [1.912, 1.917, 1.923]}, "charge_0": {"direction": ["[1 0 0]", null, "[0 1 0]"], "change_in_formation_energy_meV": [97, 0, -131], "mean_distance_from_Ti_to_its_4_nearest_C_Å": [2.05, 2.056, 2.062], "mean_distance_from_As_to_its_4_nearest_C_Å": [1.914, 1.919, 1.924]}, "(+1/0)_above_the_valence_band_eV": [2.426, 2.479, 2.403]}}, "run_times": ["HSE06 relaxation and search for lower states of the perfect supercell, in the DFT code (400 atoms): 36 s on one H200.", "HSE06 relaxation and search for lower states, in the DFT code, 2 runs (400 atoms): 40 to 58 s each on one H100.", "HSE06 relaxations and searches for lower states under strain of the perfect supercell, in the DFT code, 4 runs (400 atoms): 63 to 113 s each on one H200.", "HSE06 relaxations and searches for lower states under strain, in the DFT code, 2 runs (400 atoms): 258 to 358 s each on one H100.", "DD-r²SCAN relaxation and search for lower states of the perfect supercell, in the DFT code (400 atoms): 45 s on one H100.", "DD-r²SCAN relaxation and search for lower states, in the DFT code, 2 runs (400 atoms): 66 to 82 s each on one H100.", "r²SCAN relaxation and search for lower states of the perfect supercell, in the DFT code (400 atoms): 122 s on 16 vCPUs (AMD EPYC).", "r²SCAN relaxation and search for lower states, in the DFT code, 2 runs (400 atoms): 382 to 388 s each on 16 vCPUs (AMD EPYC 9755, Intel Xeon 6975P-C)."]}